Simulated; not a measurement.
{"formula": "Sc6Cu16Al7", "space_group": "Fm-3m", "property": "magnetic ground state among collinear orders", "method": {"name": "r²SCAN", "program": "dft", "known_error": "On metals with no moment on V to Ni or in an f shell in our tests, it told rightly whether a magnet has a net moment or is an antiferromagnet in 4 of 7, gave moments to 7 of 18 that have no magnetic order, and made weak magnets' moments several times too large. Its competing phases and elements may have used any of our builds. Put on one zero, their energies agreed within 0.13 meV per atom in nine of ten, but about one magnetic run in fifty ended in another state."}, "notes": ["The moments are spins alone, and a site's is that within a sphere whose radius is about 0.4 of its atom's shortest bond.", "The polarisation is averaged over about 0.1 eV."], "caution": "Some of these results are doubtful; see the notes after them.", "structure": {"cell": {"a": 11.899}, "sites": [["Sc", "24e", 0.288, 0, 0], ["Cu", "32f", 0.1205, 0.1205, 0.1205], ["Cu", "32f", 0.3286, 0.3286, 0.3286], ["Al", "4a", 0, 0, 0], ["Al", "24d", 0, 0.25, 0.25]], "relaxed_in": "r²SCAN", "starting_structure": "a guess, made by putting other elements into another crystal's structure, and relaxing or resizing it with learned potentials"}, "values": {"magnetic_order": "ferromagnetic", "kind_of_order_is_decided_in_this_method": false, "net_moment_μB_per_formula_unit": 1.04, "magnetisation_T": 0.029, "site_moments_μB": {"Sc": 0.06}, "spin_polarisation_at_fermi_level_percent": 4, "list_of_orders": [{"order": "parallel spins", "energy_meV_per_magnetic_atom": 0}, {"order": "no moments", "energy_meV_per_magnetic_atom": 10.0}]}, "ground_state": {"method": "r²SCAN", "program": "dft", "energy_above_hull_meV_per_atom": 0}, "notes_on_the_results": {"notes": ["By their coarse meshes of k-points, the list's energies can be several meV off.", "The magnetic order is undecided, since a rougher run with opposed spins, which are slight within the atomic spheres, ended near or below parallel spins and wasn't followed up. The values are for the lowest of the other states. DFT often gives a metal weak moments that the real one lacks, so this one's may not be real.", "No state is clearly lower than this one, of those found from eight collinear starts. The list's distances and energies, per Sc, are from rougher runs with fewer k-points, on the structure relaxed from parallel spins. With the two compared states relaxed and with the full k-points, the best other state lies 6.7 meV per Sc higher. One rougher run, whose opposed spins are slight within the atomic spheres, ended 1.3 meV per Sc below parallel spins, and isn't counted among the other states. So parallel spins may lead by less or not at all."]}}